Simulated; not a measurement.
{"property": "cleavage with guests", "host": "Cu", "host_structure": "fcc", "plane": "(1 1 1)", "guest": "S on Cu sites", "coverage": "4.52 per nm², which is 1 in 4 of the plane's own cells", "series": ["The cleavage of fcc Cu on (1 1 1), with guests on Cu sites, 1 in 4 cells", "The cleavage of fcc Cu on (1 1 1), with S on Cu sites"], "definition": "The guests lie in an ordered sheet at the cut. The work of separation is the energy to part the crystal at a cut, per unit area, and so is the sum of the two new faces' energies. The rigid one moves the two sides apart with no atom relaxed, and the traction is its slope with the opening. The relaxed work's change for each guest is the guest's energy on the new face less that in the crystal, which is the segregation energy in Rice and Wang's theory of embrittlement. A negative one weakens the crystal. The number of guests is fixed, as in a fast fracture, and every cell is neutral. The relaxed work takes them from their lowest form in the crystal to their lowest on a face, and the rigid one parts the crystal as it has relaxed around them. The rigid values are those of one cut. The cut one layer further along, or one that leaves the guests on the other half, can be weaker. Other defects of the same atoms in the crystal, such as an interstitial guest beside a vacancy, weren't searched, and may be lower. The z axis is the plane's normal, so a slab's upper face is (1 1 1).", "method": "r²SCAN in VASP 6.6.1 (a patched build), on 28 sites that are 14.4 Å thick, in a cell of 5.05 × 5.05 Å at 60°, with about 12.5 Å of vacuum once they're apart. The learned potential PET-MAD ranked the plane's cuts, of which r²SCAN's lowest was taken, and searched the clean faces for a reconstruction in this cell. It then relaxed the guest from the faces' outermost Cu sites, and from each sort of Cu site in the crystal, in 22 relaxations. r²SCAN relaxed the lowest forms, and every value and structure here is DFT's. In the crystal the plane's lattice and the cell's lean were held, and its height relaxed on the coarser mesh, so the traction at no opening isn't quite zero. The guest was given no moment of its own in its relaxations. Proposed forms in which a layer peels off, or a whole dense plane of a clean face slides onto other sites, were left out, since in a metastable crystal they begin another phase. The slab's middle, with 4 of its atoms, was held as in the crystal. The rest was relaxed on 36 k-points, and the energy is on 108 k-points, with Methfessel–Paxton smearing of 0.3 eV and, where its faces differ, a dipole correction. A relaxation had that only if the slab has a gap and its two vacuum levels differ by over 1 eV. The closed cell has the same points in the plane, and its cut was opened by lengthening its third vector, with fewer points along that as it opens, which can move the curve's tail by up to 3% of the work. All values are from plane waves to 600 eV and the PAW datasets Cu_GW and S_h. Stresses were corrected for the basis's Pulay stress. The clean cells were run without spin. PBEsol, RPBE and r²SCAN+rVV10 repeated the key energies, and the traction at r²SCAN's peak, as single points on its structures, strained to their own lattices, but for r²SCAN+rVV10, which is on r²SCAN's. The other functionals had the starting moments of r²SCAN's magnetic states, and tried no others. Bader's charges are from critic2. Neighbours are listed out to 3.08 Å, or to 1.22 times the nearest one's distance if that is more, and gaps are those on the k-mesh. There is no spin–orbit coupling, zero-point motion or temperature.", "known_errors": "On the cases calculated so far, the main method missed its check against published measurements, most of them taken from abstracts or at second hand: against solutes' measured enthalpies of segregation to elements' surfaces, the sign was right in 63 of 69. The size was off by 85% (0.33 eV) at the median of 30, and typically 1.7 times the measured one, and the order was right in 87% of the pairs whose measurements differ by over 30%. In a few tests, a finer k-mesh, a thicker slab or single points in a second code, our DFT code, moved a guest's change in the relaxed work by about 0.01 eV, or under 1% of its cell's work. A harder search of 9 random cases moved none by over 0.01 eV. Those forms are included, but a face, or a guest on a site, may have a lower one too. The changes in the rigid work and the traction depend far more on the guest's form, and on how it lies to the cut: with N in AlN, two equally low forms give the first as 0.0 and −1.0 eV. ", "change_in_the_relaxed_work_eV_per_guest": {"r2SCAN": -1.5, "PBEsol": -1.33, "RPBE": -1.21, "r2SCAN+rVV10": -1.51}, "agreement_on_that_change": "The methods agree on the sign. They span 0.3 eV, or 22% of their mean size.", "change_in_the_relaxed_work_percent": {"r2SCAN": -34.6, "PBEsol": -29.4, "RPBE": -37.4, "r2SCAN+rVV10": -29.3}, "change_in_the_rigid_work_eV_per_guest": {"r2SCAN": -1.38, "PBEsol": -1.26, "RPBE": -1.14, "r2SCAN+rVV10": -1.39}, "change_in_the_peak_traction_percent": {"r2SCAN": -32.2, "PBEsol": -26.2, "RPBE": -29.9, "r2SCAN+rVV10": -29.9}, "agreement_on_the_traction's_change": "The methods agree on the sign. They span 6 percentage points, or 20% of their mean size.", "relaxed_work_of_separation_J_per_m2": {"with_guests": {"r2SCAN": 2.06, "PBEsol": 2.32, "RPBE": 1.393, "r2SCAN+rVV10": 2.63}, "clean": {"r2SCAN": 3.14, "PBEsol": 3.29, "RPBE": 2.22, "r2SCAN+rVV10": 3.72}}, "peak_traction_GPa": {"with_guests": {"r2SCAN": 15.1, "PBEsol": 17.5, "RPBE": 12.2, "r2SCAN+rVV10": 16.9}, "clean": {"r2SCAN": 22.2, "PBEsol": 23.7, "RPBE": 17.3, "r2SCAN+rVV10": 24.0}}, "cut": {"bonds_broken_in_the_cell": "12 Cu–Cu of 2.53 Å", "outermost_atoms": "4 Cu on both faces", "gap_between_its_atomic_planes_ang": 2.06}, "perfect_crystal_r2SCAN": {"space_group": "Fm-3m (225)", "conventional_cell_to_which_the_indices_refer": {"a_ang": 3.573}, "atoms": [{"element": "Cu", "neighbours_ang": "12 Cu at 2.527", "bader_charge_e": 0.0}]}, "guest_in_the_crystal_r2SCAN": {"distance_from_the_cut's_middle_ang": 1.06, "neighbours_ang": "6 Cu at 2.527, 6 Cu at 2.583", "bader_charge_e": -0.71, "expansion_along_the_normal_ang": 0.1, "starts_on_the_coarser_mesh": [{"start": "one of the search's", "ended": "as the one given"}], "structure": {"cell_ang": [[5.053, 0.0, 0.0], [2.527, 4.376, 0.0], [-2.527, -1.459, 14.541]], "atoms_ang": ["Cu 1.263 0.729 1.094", "Cu 2.530 1.461 3.143", "Cu 3.790 2.188 5.207", "Cu 5.055 2.918 7.264", "Cu 6.317 3.647 9.322", "Cu 7.568 4.370 11.380", "Cu 2.515 2.924 1.083", "Cu 3.790 3.644 3.143", "Cu 5.055 4.376 5.199", "Cu 6.317 5.104 7.264", "Cu 7.583 5.833 9.320", "Cu 8.844 6.578 11.380", "Cu 10.107 7.294 13.502", "Cu 3.790 0.716 1.083", "Cu 5.050 1.461 3.143", "Cu 6.317 2.190 5.199", "Cu 7.579 2.918 7.264", "Cu 8.844 3.650 9.320", "Cu 10.119 4.370 11.380", "Cu 11.370 5.106 13.502", "Cu 5.065 2.924 1.083", "Cu 6.317 3.647 3.141", "Cu 7.579 4.376 5.199", "Cu 8.844 5.106 7.256", "Cu 10.104 5.833 9.320", "Cu 11.370 6.565 11.370", "Cu 12.634 7.294 13.502", "S 8.844 5.106 13.502"]}}, "guest_on_a_face_r2SCAN": {"face": "upper", "height_over_the_host's_outermost_atom_ang": 0.32, "neighbours_ang": "2 Cu at 2.525, 2 Cu at 2.547, 2 Cu at 2.570, 2 Cu at 2.768, 1 Cu at 2.800", "bader_charge_e": -0.74, "work_function_eV": {"upper_face": 4.67, "lower_face": 4.86}, "starts_on_the_coarser_mesh": [{"start": "one of the search's", "ended": "as the one given"}], "structure": {"cell_ang": [[5.053, 0.0, 0.0], [2.527, 4.376, 0.0], [0.0, 0.0, 24.9]], "atoms_ang": ["Cu 1.264 0.729 6.288", "Cu 2.526 1.457 8.334", "Cu 3.791 2.188 10.382", "Cu 5.054 2.918 12.439", "Cu 6.317 3.647 14.506", "Cu 7.584 4.376 16.554", "Cu 2.527 2.917 6.294", "Cu 3.791 3.648 8.334", "Cu 5.054 4.377 10.387", "Cu 6.317 5.106 12.439", "Cu 7.583 5.833 14.492", "Cu 8.844 6.563 16.551", "Cu 10.112 7.281 18.596", "Cu 3.791 0.728 6.293", "Cu 5.055 1.457 8.334", "Cu 6.317 2.188 10.387", "Cu 7.581 2.918 12.439", "Cu 8.844 3.650 14.492", "Cu 10.104 4.376 16.554", "Cu 11.371 5.100 18.596", "Cu 5.055 2.917 6.294", "Cu 6.317 3.647 8.338", "Cu 7.581 4.377 10.387", "Cu 8.844 5.106 12.439", "Cu 10.105 5.833 14.492", "Cu 11.371 6.561 16.529", "Cu 12.629 7.281 18.596", "S 8.844 5.069 18.919"]}}, "clean_slab_r2SCAN": {"work_function_eV": 4.85, "largest_move_from_the_crystal's_sites_ang": 0.03}, "rigid_opening_with_guests_r2SCAN": {"columns": ["opening_ang", "energy_J_per_m2", "traction_GPa"], "rows": ["0 | 0.0 | 0.3", "0.25 | 0.186 | 12.9", "0.45 | 0.475 | 15.1", "0.65 | 0.773 | 14.4", "0.9 | 1.105 | 12.0", "1.4 | 1.578 | 7.2", "2.2 | 1.945 | 2.72", "apart | 2.147 | –"]}, "rigid_opening_clean_r2SCAN": {"columns": ["opening_ang", "energy_J_per_m2", "traction_GPa"], "rows": ["0 | 0.0 | -0.19", "0.25 | 0.274 | 18.7", "0.45 | 0.694 | 22.2", "0.65 | 1.133 | 21.2", "0.9 | 1.622 | 17.8", "1.4 | 2.318 | 10.5", "2.2 | 2.866 | 4.09", "apart | 3.148 | –"]}, "run_times": ["r²SCAN relaxation of the crystal, in VASP (1 atoms): 227 s on 16 vCPUs (AMD EPYC).", "a search of cuts and their faces on the learned potential PET-MAD (7 atoms): 66 s on 16 vCPUs (Intel Xeon).", "r²SCAN relaxation of a slab, in VASP (7 atoms): 104 s on 16 vCPUs (AMD EPYC).", "r²SCAN relaxation of a slab, from a shake, in VASP (7 atoms): 236 s on 16 vCPUs (AMD EPYC).", "a search of faces in a wider cell on the learned potential PET-MAD (28 atoms): 185 s on 16 vCPUs (AMD EPYC).", "r²SCAN relaxation of a slab, in VASP, 2 runs (28 atoms): 208 to 855 s each on 32 vCPUs (AMD EPYC).", "r²SCAN relaxation of a slab, from a shake, in VASP (28 atoms): 1,334 s on 32 vCPUs (AMD EPYC).", "a search of a guest's sites on the learned potential PET-MAD (28 atoms): 110 s on 16 vCPUs (Intel Xeon).", "r²SCAN single point of the closed cell, in VASP, 3 runs (28 atoms): 262 to 1,011 s each on 32 vCPUs (AMD EPYC, Intel Xeon).", "r²SCAN single point of a slab, in VASP, 4 runs (28 atoms): 342 to 1,445 s each on 32 vCPUs (AMD EPYC).", "r²SCAN single point of a partly opened cut, in VASP, 12 runs (28 atoms): 322 to 606 s each on 32 vCPUs (AMD EPYC, Intel Xeon).", "PBEsol relaxation of the crystal, in VASP (1 atoms): 38 s on 16 vCPUs (AMD EPYC).", "PBEsol single point of the closed cell, in VASP, 2 runs (28 atoms): 480 to 623 s each on 32 vCPUs (AMD EPYC).", "PBEsol single point of a slab, in VASP, 4 runs (28 atoms): 274 to 807 s each on 32 vCPUs (AMD EPYC).", "PBEsol single point of a partly opened cut, in VASP, 2 runs (28 atoms): 206 to 304 s each on 32 vCPUs (AMD EPYC).", "RPBE relaxation of the crystal, in VASP (1 atoms): 43 s on 16 vCPUs (AMD EPYC).", "RPBE single point of the closed cell, in VASP, 2 runs (28 atoms): 378 to 441 s each on 32 vCPUs (AMD EPYC).", "RPBE single point of a slab, in VASP, 4 runs (28 atoms): 225 to 839 s each on 32 vCPUs (AMD EPYC, Intel Xeon).", "RPBE single point of a partly opened cut, in VASP, 2 runs (28 atoms): 268 to 345 s each on 32 vCPUs (AMD EPYC, Intel Xeon).", "r²SCAN+rVV10 single point of the closed cell, in VASP, 2 runs (28 atoms): 645 to 982 s each on 32 vCPUs (AMD EPYC).", "r²SCAN+rVV10 single point of a slab, in VASP, 4 runs (28 atoms): 476 to 1,695 s each on 32 vCPUs (AMD EPYC, Intel Xeon).", "r²SCAN+rVV10 single point of a partly opened cut, in VASP, 2 runs (28 atoms): 475 to 591 s each on 32 vCPUs (AMD EPYC).", "r²SCAN relaxation of the crystal with its guest, in VASP (28 atoms): 528 s on 32 vCPUs (AMD EPYC)."]}